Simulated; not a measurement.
{"formula": "Ba2Ni5Ge3", "space_group": "Ibam", "property": "plasma frequency and Fermi velocity", "method": {"name": "r²SCAN", "program": "The DFT code and BoltzTraP2 26.3.1", "known_error": "In our tests on 28 metals, its plasma frequencies missed the measured ones by 13% in the median and were mostly too high, most of all in the magnets Fe and FeSn, at 1.7 and 2.6 times the measured."}, "notes": ["BoltzTraP2 interpolated the bands from 1493 irreducible k-points. The sums over the Fermi surface are at 300 K, without spin–orbit coupling. The plasma frequency is Drude's, unscreened. All electrons are taken to have one mean free path λ, which isn't calculated. Correlations that make electrons heavier are left out."], "caution": "The crystal's structure or ground state is in some doubt; see the notes after the results.", "structure": {"cell": {"a": 11.387, "b": 9.643, "c": 7.915}, "sites": [["Ba", "8j", 0.2432, 0.3813, 0], ["Ni", "4a", 0, 0, 0.25], ["Ni", "8g", 0, 0.2513, 0.25], ["Ni", "8j", 0.0404, 0.6206, 0], ["Ge", "4b", 0.5, 0, 0.25], ["Ge", "8j", 0.0339, 0.1359, 0]], "relaxed_in": "r²SCAN", "starting_structure": "a guess, made by putting other elements into a known structure and scaling its cell"}, "values": {"plasma_frequency_eV": 2.55, "rms_fermi_velocity_1e5_m_per_s": 2.87, "resistivity_times_mean_free_path_1e-16_ohm_m2": 23.8, "lowest_plasma_frequency_eV": 0.78, "highest_plasma_frequency_eV": 3.87, "resistivity_times_mean_free_path_along_best_axis_1e-16_ohm_m2": 11.0, "resistivity_times_mean_free_path_along_worst_axis_1e-16_ohm_m2": 165}, "ground_state": {"method": "r²SCAN", "program": "dft", "energy_above_hull_meV_per_atom": 135, "magnetic_order": "none"}, "notes_on_the_results": {"notes": ["The plasma frequency is 3.87 eV along c, 2.00 along b and 0.78 along a, with a root mean square of 2.55. On their own k-mesh, these sums have 0.66 states per eV and atom at the Fermi level.", "The resistivity times λ is 11.0 × 10⁻¹⁶ Ω m² along c, 34.5 along b and 165 along a, with a harmonic mean of 23.8.", "The remaining notes are on the crystal's structure and ground state.", "The crystal's relaxation moved far from the starting structure."]}, "run_times": {"this_property": ["r²SCAN single point with band energies, 11 runs (20 atoms, 96 k-points): from 15 s (bands at 38 k-points) to 2.3 min (bands at 498 k-points) on 16 vCPUs (Intel Xeon), summing to 15 min.", "BoltzTraP2, band interpolation and Boltzmann transport, 5 runs (20 atoms): from 3 s (10 bands, 38 irreducible k-points) to 11 s (11 bands, 1,493 irreducible k-points) on 4 vCPUs (AMD EPYC), summing to 24 s.", "Together these used 4.1 vCPU-hours."]}}